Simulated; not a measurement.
{"series": "Single impacts of Ar at 15 eV on bare faces of the class: layered, along the normal, aimed at a point 0.1 Å from the highest atom", "what_changes": "the material or face, and with it the cell", "about": "These values are gathered from the members' own records, and the series may have further members that aren't given here. A pair of members is compared in the methods that have both. The methods disagree on it if two put it in opposite orders, each by more than any stated margin, and it's otherwise too close to tell if one is within that margin. Signs are counted likewise. A percentage is null where the mean size is within the margin. Agreement between methods doesn't show that they're right.", "quantities": [{"quantity": "the share of its energy that the projectile takes away, in %", "methods_and_checks": ["Each value is from one trajectory of a neutral atom into a slab at rest, by Born–Oppenheimer dynamics in VASP in the functional that is named. It hasn't been checked against measurements. The periodic cells are small, which can change what leaves and the damage. Such cells were tested against much larger ones with Ar, on a learned potential. Where either cell lost an atom off its top, both lost as many in about 70%. The counts of broken bonds differed by 28% of their mean. Bonds are judged by distance."], "members": [{"member": "a monolayer of MoS₂", "note": "In r²SCAN: The Ar is reflected, and keeps 1.18 eV (7.9% of its energy). Nothing else leaves within 346 fs. No bond is left broken or new.", "r²SCAN": 7.9}, {"member": "a monolayer of WSe₂", "note": "In r²SCAN: The Ar is reflected, and keeps 2.54 eV (17.0% of its energy). Nothing else leaves within 693 fs. No bond is left broken or new.", "r²SCAN": 17.0}, {"member": "a monolayer of WS₂", "note": "In r²SCAN: The Ar is reflected, and keeps 4.63 eV (30.9% of its energy). Nothing else leaves within 406 fs. No bond is left broken or new.", "r²SCAN": 30.9}]}, {"quantity": "the projectile's greatest depth beneath the host's highest atom, in Å", "methods_and_checks": ["Each value is from one trajectory of a neutral atom into a slab at rest, by Born–Oppenheimer dynamics in VASP in the functional that is named. It hasn't been checked against measurements."], "members": [{"member": "a monolayer of MoS₂", "r²SCAN": -1.22}, {"member": "a monolayer of WSe₂", "r²SCAN": -1.53}, {"member": "a monolayer of WS₂", "r²SCAN": -1.25}]}, {"quantity": "the greatest kinetic energy of any of the slab's atoms, in eV", "methods_and_checks": ["Each value is from one trajectory of a neutral atom into a slab at rest, by Born–Oppenheimer dynamics in VASP in the functional that is named. It hasn't been checked against measurements."], "members": [{"member": "a monolayer of MoS₂", "r²SCAN": 5.5}, {"member": "a monolayer of WSe₂", "r²SCAN": 7.48}, {"member": "a monolayer of WS₂", "r²SCAN": 5.25}]}, {"quantity": "the potential energy at the step with the greatest force on the projectile, in eV", "methods_and_checks": ["Single points in VASP on structures from one r²SCAN trajectory for each member, counted from the slab at rest and the projectile far away. All the methods share those structures, and what an impact leaves is partly chance, so their agreement doesn't make a jump between members a trend. No such energy has been checked against a measurement."], "members": [{"member": "a monolayer of MoS₂", "r²SCAN": 7.57, "r²SCAN+rVV10": 7.42, "PBEsol": 7.0, "RPBE": 7.86}, {"member": "a monolayer of WSe₂", "r²SCAN": 10.45, "r²SCAN+rVV10": 10.3, "PBEsol": 9.86, "RPBE": 10.77}, {"member": "a monolayer of WS₂", "r²SCAN": 7.77, "r²SCAN+rVV10": 7.61, "PBEsol": 7.2, "RPBE": 8.08}], "agreement": {"margin": 0.2, "all methods": {"on_each_member's_sign": {"agree": 3, "disagree": 0}, "on_each_pair's_order": {"agree": 2, "disagree": 0, "too_close_to_tell": 1}}, "r²SCAN+rVV10 against r²SCAN": {"on_each_member's_sign": {"agree": 3, "disagree": 0}, "on_each_pair's_order": {"agree": 2, "disagree": 0, "too_close_to_tell": 1}, "mean_difference": -0.153, "mean_absolute_difference_as_percent_of_the_mean_size": 1.8, "mean_absolute_difference_in_changes_between_members_as_percent_of_their_mean_size": 0.3}, "PBEsol against r²SCAN": {"on_each_member's_sign": {"agree": 3, "disagree": 0}, "on_each_pair's_order": {"agree": 2, "disagree": 0, "too_close_to_tell": 1}, "mean_difference": -0.577, "mean_absolute_difference_as_percent_of_the_mean_size": 6.7, "mean_absolute_difference_in_changes_between_members_as_percent_of_their_mean_size": 0.7}, "RPBE against r²SCAN": {"on_each_member's_sign": {"agree": 3, "disagree": 0}, "on_each_pair's_order": {"agree": 2, "disagree": 0, "too_close_to_tell": 1}, "mean_difference": 0.307, "mean_absolute_difference_as_percent_of_the_mean_size": 3.6, "mean_absolute_difference_in_changes_between_members_as_percent_of_their_mean_size": 1.0}}}]}